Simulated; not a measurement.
{"series": "Pairs of F on a site of O with a defect on a site of Hf in monoclinic HfO2, at the charge +1", "what_changes": "the partner", "about": "These values are gathered from the members' own records, and the series may have further members that aren't given here. A pair of members is compared in the methods that have both. The methods disagree on it if two put it in opposite orders, each by more than any stated margin, and it's otherwise too close to tell if one is within that margin. Signs are counted likewise. A percentage is null where the mean size is within the margin. Agreement between methods doesn't show that they're right.", "quantities": [{"quantity": "the relaxation volume with the Fermi level tied to the conduction band's edge, in Å³", "methods_and_checks": ["Plane-wave PAW DFT, from supercells' stresses, with each method on its own lattice. Against measurements, and as a share of their mean size, HSE06 missed the volumes of 12 dopants in Si, Ge, GaAs and diamond by 20% on average, the pressure shifts of 16 levels in Si, Ge, GaAs and InP by 19%, and the traceless dipoles of 6 defects in Si and diamond by 26%, with every clear sign right. Most of those levels' shifts are largely the band's own. No other host was checked, and so no oxide or nitride."], "members": [{"member": "In on a site of Hf", "HSE06": 3.7, "DD-r²SCAN": 4.2, "HSEsol": 4.2}, {"member": "La on a site of Hf", "HSE06": 13.9, "DD-r²SCAN": 13.8, "r²SCAN": 13.8}, {"member": "Lu on a site of Hf", "HSE06": 4.9, "DD-r²SCAN": 5.5, "HSEsol": 5.1}, {"member": "Nb on a site of Hf", "HSE06": -1.2, "DD-r²SCAN": -0.5, "r²SCAN": -0.5}, {"member": "Sc on a site of Hf", "HSE06": 0.7, "DD-r²SCAN": 1.2, "HSEsol": 1.4}, {"member": "Si on a site of Hf", "HSE06": -2.6, "DD-r²SCAN": -1.8, "r²SCAN": -1.9}, {"member": "Sn on a site of Hf", "HSE06": 0.0, "DD-r²SCAN": 0.0, "r²SCAN": 0.4}, {"member": "Ti on a site of Hf", "HSE06": -4.9, "DD-r²SCAN": -4.5, "r²SCAN": -4.4}, {"member": "Y on a site of Hf", "HSE06": 6.5, "DD-r²SCAN": 7.3, "HSEsol": 6.7}, {"member": "Zr on a site of Hf", "HSE06": 0.8, "DD-r²SCAN": 1.3, "r²SCAN": 1.4}], "agreement": {"margin": 0.7, "all methods": {"on_each_member's_sign": {"agree": 7, "disagree": 0, "too_close_to_tell": 3}, "on_each_pair's_order": {"agree": 42, "disagree": 0, "too_close_to_tell": 3}}, "DD-r²SCAN against HSE06": {"on_each_member's_sign": {"agree": 7, "disagree": 0, "too_close_to_tell": 3}, "on_each_pair's_order": {"agree": 42, "disagree": 0, "too_close_to_tell": 3}, "mean_difference": 0.47, "mean_absolute_difference_as_percent_of_the_mean_size": 12.5, "mean_absolute_difference_in_changes_between_members_as_percent_of_their_mean_size": 5.6}, "r²SCAN against HSE06": {"on_each_member's_sign": {"agree": 4, "disagree": 0, "too_close_to_tell": 2}, "on_each_pair's_order": {"agree": 15, "disagree": 0}, "mean_difference": 0.467, "mean_absolute_difference_as_percent_of_the_mean_size": 12.8, "mean_absolute_difference_in_changes_between_members_as_percent_of_their_mean_size": 4.7}, "HSEsol against HSE06": {"on_each_member's_sign": {"agree": 3, "disagree": 0, "too_close_to_tell": 1}, "on_each_pair's_order": {"agree": 6, "disagree": 0}, "mean_difference": 0.4, "mean_absolute_difference_as_percent_of_the_mean_size": 10.1, "mean_absolute_difference_in_changes_between_members_as_percent_of_their_mean_size": 9.7}}}]}